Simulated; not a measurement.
{"formula": "At3Cl2", "space_group": "P1", "property": "Bader charges", "method": {"name": "r²SCAN+rVV10, with Bader's analysis of the density", "program": "our DFT code", "known_error": "In our tests on over 100 crystals, our DFT code's and VASP's mean charges of an element differed by 0.01 e in the median, and by about 0.3 e at most, in perchlorates, where our DFT code's match a calculation with all the electrons."}, "notes": ["Sites are numbered by element in the order of the structure's list, and are given only where an element's atoms differ by 0.05 e or more.", "A Bader charge is not an oxidation state: in a salt it's usually smaller, and in an alloy it also counts how the atoms share the space.", "Our own script averages the atoms' charges, and gives any maximum of the density on a bond between two like atoms of a non-metal or metalloid to those atoms.", "The values leave out spin–orbit coupling.", "The remaining notes are on the crystal's structure and ground state.", "Nearly all the compounds of At from which the hull is built are copies of like elements' compounds, so a missing competing phase is likelier than usual.", "Spin–orbit coupling, left out unless a result names it, is strong in At. In our r²SCAN tests it raised four astatides' formation energies by 0.2 eV per At atom, lowered KAtF₄'s by as much, and narrowed the astatides' gaps by up to 0.9 eV.", "The ground state's two gaps alone don't show whether spin–orbit coupling has inverted the bands.", "With spin–orbit coupling a gap in r²SCAN+rVV10 is usually too narrow, unless the bands are inverted, so it needn't be nearer the real one than the gap without."], "caution": "The crystal's structure or ground state is in some doubt; see the notes after the results.", "values": {"mean_charges_e": {"At": 0.32, "Cl": -0.48}, "charges_of_unlike_sites_e": {"At1": 0.42, "At2": 0.6, "At3": 0.44, "At4": 0.1, "At5": 0.25, "At6": 0.12}, "mean_basin_volumes_Å3": {"At": 44.7, "Cl": 31.5}}, "structure": {"cell": {"a": 4.346, "b": 10.603, "c": 9.7, "alpha": 70.9, "beta": 81.85, "gamma": 81.56}, "sites": [["At", "1a", 0, 0, 0], ["At", "1a", 0.1611, 0.1016, 0.5783], ["At", "1a", 0.3476, 0.357, -0.0088], ["At", "1a", 0.5236, 0.8652, 0.4697], ["At", "1a", 0.6915, 0.6168, 0.1307], ["At", "1a", 0.8549, 0.6108, 0.418], ["Cl", "1a", 0.1113, 0.1333, 0.1694], ["Cl", "1a", 0.3779, 0.3062, 0.3955], ["Cl", "1a", 0.5597, 0.5899, -0.1367], ["Cl", "1a", 0.9099, 0.8916, 0.8]], "relaxed_in": "r²SCAN+rVV10", "starting_structure": "a guess, made by putting other elements into another crystal's structure, with its cell estimated from like compounds, by learned potentials and a fit to DFT's volumes"}, "ground_state": {"method": "r²SCAN+rVV10", "program": "our DFT code", "energy_above_hull_meV_per_atom": 48, "magnetic_order": "none"}, "notes_on_the_results": {"notes": ["The basins leave out 5% of the cell, where the density is under 0.001 electrons per bohr³.", "The remaining notes are on the crystal's structure and ground state.", "The crystal's relaxation moved far from the starting structure.", "The crystal's relaxation began from a learned potential's guess, far from the starting structure, from which it couldn't be completed.", "At its size, the gap in r²SCAN+rVV10 is typically 20 to 40% too narrow, by our tests, and can be under half the real one."]}, "run_times": {"this_property": ["Our DFT code, r²SCAN+rVV10 single point with Bader charges (10 atoms, 96 k-points): 30 s on 16 vCPUs (Intel Xeon)."]}}